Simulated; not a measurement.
{"reaction": "IrH(PF3)3 + Si2H6 → IrH(SiH3)2(PF3)3", "what": "Oxidative addition in the gas: the metal inserts into the Si–SiH3 bond of Si2H6.", "about": "One reaction of two uncharged molecules in the gas. The first is a precursor for atomic layer or chemical vapour deposition, a fragment of one or the product of its earlier exchanges, and the other a co-reactant, etchant, by-product or radical that it may meet. Such reactions run where doses overlap, and are only analogues of those on a surface. The reaction was listed by rule, so the same pair may react faster in another way, and its molecules may never have been made. Each is taken as a monomer, though some, such as BH3 and many of Al's, dimerise. Formulas show which atoms are joined, and no multiple bonds.", "method": {"program": "PySCF 2.15.1, in Gaussian basis sets with density fitting. Elements beyond Kr have scalar-relativistic core potentials, and lighter ones no relativity.", "search": "The learned potential OrbMol-v2 searched each molecule's shapes, conformers and spins. It sought the path from random guesses with the bonds half made, and by drawing the free molecules together, and followed each saddle down on both sides. Isomers of one complex are taken to interconvert freely.", "structures": "The lowest few forms of each molecule and the lowest path's saddles were relaxed in ωB97X-D3(BJ), in def2-TZVP with def2-SVP on C and H. So were that path's intermediates, and the reactants' complex and the deepest one where the potential binds them by over 34 kJ/mol, in one whole spin. That functional also gave the harmonic vibrations (by finite differences), the dipoles, the Mayer bond orders and the Hirshfeld charges, whose free atoms are spherical, spin-restricted Hartree–Fock ones.", "energies": "Single points on those structures in def2-TZVPD, with no counterpoise correction. ωB97M-V is the main method, and each molecule has the spin that is lowest in it. Open shells are unrestricted, and so is a singlet saddle, pair's complex or molecule with a partly filled d shell, where ωB97X-D3(BJ) finds that lower. Those states were tested for stability only in that functional, from which the others start. The d⁰ molecules of Cr, Ru and Os were tested too, unless a doubt says otherwise, but are taken as open shells only where all four functionals prefer that by 8 kJ/mol or more, since exact exchange favours it. Other singlet molecules are restricted and untested. r²SCAN has no exact exchange, and usually puts barriers too low. Spin–orbit coupling is left out, but for the levels of free O, OH and halogen atoms, which are from separate first-order PBE0 runs in our DFT code.", "thermal_terms": "Ideal gases at 1 bar, of rigid rotors with unscaled harmonic vibrations, each in one conformer. The entropy of modes under about 100 cm⁻¹ is damped by Grimme's formula. All the methods share these terms.", "rates": "Transition-state theory from the free reactants over each saddle, with Eckart's tunnelling. That is in series with their meeting, as hard spheres 5 Å across, and with the products' parting, by detailed balance with such a meeting (or for a single product, with its falling apart at kT/h). They're forward rates, in the limit of high pressure, with any complex in a steady state. An error of 10 kJ/mol changes one eightfold at 300 °C. The shared entropies' error can be tenfold too, and isn't in the spread."}, "known_errors": ["Against measurements on small molecules, ωB97M-V missed three of our five marks. Its reaction enthalpies are off by 7 kJ/mol on average (8%) in 27 cases with no transition metal, which passed, and by 20 (24%) in 14 with one, which missed. Its 16 rates of abstraction are off threefold on average, which passed. Its 12 other rates are off twentyfold, and their changes between like cases by 106%, which missed. The worst are its only two of transition metals: Ti(NMe2)4 with NH3 is ten million times too slow, for no known reason, and Fe(CO)4 with H2, which changes spin, 20,000 times too fast. Its 20 activation energies are off by 7 kJ/mol (42%), which missed. In that order CCSD(T), which lacks that Ti case, is off by 6%, 16%, elevenfold, eightfold and 21%. Four more cases have no calculated rate. Nearly all the rates are of silanes and germanes, and none is of Mo, W, Ru, Rh or Ir, nor of an exchange between centres, a silylation, an addition to an oxo or a transfer of O.", "In 47 random cases with a rate, most of them small, a separate search from other random starts gave one over ten times higher in 1 (2%), by 300,000 times, and over ten times lower in 2.", "DFT refines only the potential's lowest saddle for a stage, unless that fails. "], "molecules": {"IrH(PF3)3": {"spin": "singlet", "charges_e": ["Ir -0.23"], "dipole_D": 0.33, "symmetry_number": 1}, "Si2H6": {"spin": "singlet", "reacting_bonds": ["Si–Si 2.33 Å, order 0.95"], "charges_e": ["Si +0.20"], "dipole_D": 0.0, "symmetry_number": 6}, "IrH(SiH3)2(PF3)3": {"search": "This form is from a further search, which made its ligands change places. It's 27 kJ/mol under the first search's in ωB97M-V, from which the path was sought.", "spin": "singlet", "reacting_bonds": ["Ir–Si 2.43 Å, order 0.77", "Ir–Si 2.42 Å, order 0.71"], "charges_e": ["Ir -0.20"], "dipole_D": 1.87, "symmetry_number": 1}}, "the_parted_bond_in_the_product": "Si–Si 3.07 Å, order 0.17", "reaction_enthalpy_at_298_K_kJ_mol": {"ωB97M-V": -205.2, "PW6B95-D3(BJ)": -182.1, "PBE0-D3(BJ)": -195.9, "r²SCAN-D4": -186.6, "range": "23.1 kJ/mol, 12% of their mean size", "signs": "agree"}, "of_which_zero_point_kJ_mol": 13.1, "reaction_entropy_at_298_K_J_mol_K": -196.2, "ωB97M-V_reaction_free_energy_at_1_bar_kJ_mol": {"100 °C": -131.6, "200 °C": -111.6, "300 °C": -91.6, "400 °C": -71.8}, "paths": [{"whole_spin": "singlet", "tries": 128, "path": "The lowest found. A lower one may exist.", "stages": [{"imaginary_mode_cm-1": "88i", "enthalpy_over_the_free_reactants_at_298_K_kJ_mol": {"ωB97M-V": -6.3, "PW6B95-D3(BJ)": -11.9, "PBE0-D3(BJ)": -11.2, "r²SCAN-D4": -8.0, "range": "5.6 kJ/mol, 60% of their mean size", "signs": "agree"}, "of_which_zero_point_kJ_mol": 5.9, "entropy_at_298_K_J_mol_K": -175.8, "parting": ["Si–Si 2.37 Å, order 0.90"], "forming": ["Ir–Si 3.08 Å, order 0.11", "Ir–Si 3.02 Å, order 0.16"], "charge_on_the_first_reactants_atoms_e": 0.06, "structure_Å": "Ir 0.00 0.00 0.00; F -1.71 0.41 2.81; P -0.32 0.12 2.16; F 0.48 1.26 2.87; F 0.11 -1.06 3.08; F 3.01 0.52 -0.84; P 1.60 0.30 -1.46; F 1.58 1.53 -2.41; F 1.99 -0.79 -2.50; F -2.25 1.58 -1.79; P -1.27 1.72 -0.58; F -2.28 2.31 0.46; F -0.58 3.05 -0.99; H 0.99 -1.24 0.42; Si -2.50 -1.79 0.14; H -3.60 -2.76 -0.13; H -3.16 -0.48 0.33; H -1.86 -2.24 1.40; Si -1.21 -2.06 -1.84; H 0.06 -2.80 -1.65; H -1.02 -0.88 -2.71; H -2.12 -2.96 -2.60"}]}], "rates": {"°C": [100, 200, 300, 400], "log10_rate_constant_cm3_per_molecule_and_s": {"ωB97M-V": [-14.8, -14.9, -15.0, -15.0], "PW6B95-D3(BJ)": [-14.0, -14.3, -14.5, -14.6], "PBE0-D3(BJ)": [-14.1, -14.4, -14.5, -14.6], "r²SCAN-D4": [-14.6, -14.7, -14.8, -14.9], "range": [0.8, 0.6, 0.5, 0.4]}, "ωB97M-V_log10_chance_per_collision": [-5.3, -5.5, -5.5, -5.6], "ωB97M-V_limited_at_300_°C_by": "a saddle", "ωB97M-V_tunnelling_factor_at_the_highest_saddle": [1.0, 1.0, 1.0, 1.0]}, "doubts": ["A single product has to lose its energy in collisions, so at a reactor's low pressure the rate can be far lower, or the product may fall apart in another way.", "Some of these results are doubtful; see the notes after them."], "notes_on_the_results": {"doubts": ["Its highest saddle lies below the free reactants in electronic energy, where transition-state theory overstates the rate. No barrier was sought on the way into the complex before it."]}, "run_times": ["search over shapes, conformers and spins, with the learned potential OrbMol-v2, 3 runs (8 to 22 atoms): 16 to 103 s each on 4 vCPUs (AMD EPYC, Intel Xeon).", "ωB97X-D3(BJ) relaxations and vibrations, and single points in four functionals, in PySCF, 4 runs (14 to 22 atoms): 2,361 to 9,789 s each on 32 vCPUs (AMD EPYC).", "ωB97X-D3(BJ) relaxations and vibrations, and single points in four functionals, in PySCF (8 atoms): 60 s on 4 vCPUs (AMD EPYC).", "search for a reaction's path, with the learned potential OrbMol-v2, 2 runs (22 atoms): 658 to 710 s each on 16 vCPUs (AMD EPYC).", "ωB97X-D3(BJ) saddle search and vibrations, and single points in four functionals, in PySCF (22 atoms): 4,946 s on 32 vCPUs (AMD EPYC).", "search for forms with the ligands in other places, with the learned potential OrbMol-v2 (22 atoms): 27 s on 4 vCPUs (AMD EPYC)."]}